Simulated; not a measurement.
{"formula": "Y5Ir19Si12", "space_group": "P-62m", "property": "Bader charges", "method": {"name": "r²SCAN, with Bader's analysis of the density", "program": "our DFT code", "known_error": "In our tests on over 100 crystals, our DFT code's and VASP's mean charges of an element differed by 0.01 e in the median, and by about 0.3 e at most, in perchlorates, where our DFT code's match a calculation with all the electrons."}, "notes": ["Sites are numbered by element in the order of the structure's list, and are given only where an element's atoms differ by 0.05 e or more.", "A Bader charge is not an oxidation state: in a salt it's usually smaller, and in an alloy it also counts how the atoms share the space.", "Our own script averages the atoms' charges, and gives any maximum of the density on a bond between two like atoms of a non-metal or metalloid to those atoms.", "Electrons between the atoms, as in an electride, count as an atom's unless the density has a maximum there.", "The values leave out spin–orbit coupling."], "values": {"mean_charges_e": {"Y": 1.83, "Ir": -1.35, "Si": 1.38}, "charges_of_unlike_sites_e": {"Ir1": -2.56, "Ir2": -0.55, "Ir3": -1.68, "Ir4": -1.38, "Ir5": -1.36, "Si1": 1.28, "Si2": 1.34, "Si3": 1.45}, "mean_basin_volumes_Å3": {"Y": 13.8, "Ir": 20.2, "Si": 8.8}}, "structure": {"cell": {"a": 12.75, "c": 3.964}, "sites": [["Y", "2c", "1/3", "2/3", 0], ["Y", "3g", 0.1854, 0, 0.5], ["Ir", "1a", 0, 0, 0], ["Ir", "3f", 0.5532, 0, 0], ["Ir", "3g", 0.7173, 0, 0.5], ["Ir", "6j", 0.1829, 0.8057, 0], ["Ir", "6k", 0.1263, 0.4883, 0.5], ["Si", "3f", 0.3691, 0, 0], ["Si", "3f", 0.8183, 0, 0], ["Si", "6k", 0.1687, 0.6886, 0.5]], "relaxed_in": "r²SCAN", "starting_structure": "a guess, made by putting other elements into another crystal's structure, and relaxing or resizing it with learned potentials"}, "ground_state": {"method": "r²SCAN", "program": "our DFT code", "energy_above_hull_meV_per_atom": 0, "magnetic_order": "none"}, "run_times": {"this_property": ["Our DFT code, r²SCAN single point with Bader charges (36 atoms, 208 k-points): 2.8 min on 16 vCPUs (Intel Xeon)."]}}